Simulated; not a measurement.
{"series": "Ordered monolayers: R = octadecyl; bare MgO(100); 3.79 molecules per nm²", "what_changes": "the head", "about": "These values are gathered from the members' own records, and the series may have further members that aren't given here. A pair of members is compared in the methods that have both. The methods disagree on it if two put it in opposite orders, each by more than any stated margin, and it's otherwise too close to tell if one is within that margin. Signs are counted likewise. A percentage is null where the mean size is within the margin. Agreement between methods doesn't show that they're right.", "quantities": [{"quantity": "the energy of the equation, per molecule, in eV", "methods_and_checks": ["Plane-wave PAW DFT in VASP 6.6.1, at 0 K with no vibrations. rev-vdW-DF2 relaxed the structures, and r²SCAN+rVV10, optB88-vdW and BEEF-vdW are single points on those. These calculations missed our marks against measured monolayers, as their changes of work function are off by 69 to 87%, mostly too negative, and their energies are unchecked. A second, harder search of 55 random layers found a packing over 0.1 eV lower for 3 of them, by up to 0.3 eV (16%). It moved their changes of work function, which depend strongly on the packing, by about 0.14 eV (12%) on average, and by up to 1.6 eV."], "members": [{"member": "R–NH₂ → RNH₂*", "rev-vdW-DF2": -2.08, "r²SCAN+rVV10": -2.21, "optB88-vdW": -2.77, "BEEF-vdW": -1.51}, {"member": "R–OH → RO* + H*", "note": "Protons moved as it relaxed. In each cell the molecules have given none to the face, where by the equation they give 1. The values are of the relaxed structure.", "rev-vdW-DF2": -2.12, "r²SCAN+rVV10": -2.2, "optB88-vdW": -2.8, "BEEF-vdW": -1.67}, {"member": "R–SH → RS* + H*", "note": "Protons moved as it relaxed. In each cell the molecules have given none to the face, where by the equation they give 1. The values are of the relaxed structure.", "rev-vdW-DF2": -1.93, "r²SCAN+rVV10": -2.01, "optB88-vdW": -2.63, "BEEF-vdW": -1.42}, {"member": "R–SO₃H → RSO₃* + H*", "rev-vdW-DF2": -3.15, "r²SCAN+rVV10": -3.45, "optB88-vdW": -3.93, "BEEF-vdW": -2.54}], "agreement": {"margin": 0.1, "all methods": {"on_each_member's_sign": {"agree": 4, "disagree": 0}, "on_each_pair's_order": {"agree": 4, "disagree": 0, "too_close_to_tell": 2}}, "r²SCAN+rVV10 against rev-vdW-DF2": {"on_each_member's_sign": {"agree": 4, "disagree": 0}, "on_each_pair's_order": {"agree": 5, "disagree": 0, "too_close_to_tell": 1}, "mean_difference": -0.148, "mean_absolute_difference_as_percent_of_the_mean_size": 6.4, "mean_absolute_difference_in_changes_between_members_as_percent_of_their_mean_size": 19.2}, "optB88-vdW against rev-vdW-DF2": {"on_each_member's_sign": {"agree": 4, "disagree": 0}, "on_each_pair's_order": {"agree": 5, "disagree": 0, "too_close_to_tell": 1}, "mean_difference": -0.712, "mean_absolute_difference_as_percent_of_the_mean_size": 30.7, "mean_absolute_difference_in_changes_between_members_as_percent_of_their_mean_size": 8.4}, "BEEF-vdW against rev-vdW-DF2": {"on_each_member's_sign": {"agree": 4, "disagree": 0}, "on_each_pair's_order": {"agree": 4, "disagree": 0, "too_close_to_tell": 2}, "mean_difference": 0.535, "mean_absolute_difference_as_percent_of_the_mean_size": 23.1, "mean_absolute_difference_in_changes_between_members_as_percent_of_their_mean_size": 14.6}}}, {"quantity": "the change of work function, in eV", "methods_and_checks": ["Plane-wave PAW DFT in VASP 6.6.1, at 0 K with no vibrations. rev-vdW-DF2 relaxed the structures, and r²SCAN+rVV10, optB88-vdW and BEEF-vdW are single points on those. These calculations missed our marks against measured monolayers, as their changes of work function are off by 69 to 87%, mostly too negative, and their energies are unchecked. A second, harder search of 55 random layers found a packing over 0.1 eV lower for 3 of them, by up to 0.3 eV (16%). It moved their changes of work function, which depend strongly on the packing, by about 0.14 eV (12%) on average, and by up to 1.6 eV."], "members": [{"member": "R–NH₂ → RNH₂*", "rev-vdW-DF2": -1.29, "r²SCAN+rVV10": -1.3, "optB88-vdW": -1.31, "BEEF-vdW": -1.29}, {"member": "R–OH → RO* + H*", "note": "Protons moved as it relaxed. In each cell the molecules have given none to the face, where by the equation they give 1. The values are of the relaxed structure.", "rev-vdW-DF2": -0.48, "r²SCAN+rVV10": -0.46, "optB88-vdW": -0.49, "BEEF-vdW": -0.48}, {"member": "R–SH → RS* + H*", "note": "Protons moved as it relaxed. In each cell the molecules have given none to the face, where by the equation they give 1. The values are of the relaxed structure.", "rev-vdW-DF2": -0.97, "r²SCAN+rVV10": -1.02, "optB88-vdW": -0.97, "BEEF-vdW": -0.96}, {"member": "R–SO₃H → RSO₃* + H*", "rev-vdW-DF2": 0.84, "r²SCAN+rVV10": 0.96, "optB88-vdW": 0.85, "BEEF-vdW": 0.96}], "agreement": {"margin": 0.3, "all methods": {"on_each_member's_sign": {"agree": 4, "disagree": 0}, "on_each_pair's_order": {"agree": 5, "disagree": 0, "too_close_to_tell": 1}}, "r²SCAN+rVV10 against rev-vdW-DF2": {"on_each_member's_sign": {"agree": 4, "disagree": 0}, "on_each_pair's_order": {"agree": 5, "disagree": 0, "too_close_to_tell": 1}, "mean_difference": 0.02, "mean_absolute_difference_as_percent_of_the_mean_size": 5.6, "mean_absolute_difference_in_changes_between_members_as_percent_of_their_mean_size": 7.8}, "optB88-vdW against rev-vdW-DF2": {"on_each_member's_sign": {"agree": 4, "disagree": 0}, "on_each_pair's_order": {"agree": 6, "disagree": 0}, "mean_difference": -0.005, "mean_absolute_difference_as_percent_of_the_mean_size": 1.1, "mean_absolute_difference_in_changes_between_members_as_percent_of_their_mean_size": 1.5}, "BEEF-vdW against rev-vdW-DF2": {"on_each_member's_sign": {"agree": 4, "disagree": 0}, "on_each_pair's_order": {"agree": 6, "disagree": 0}, "mean_difference": 0.0325, "mean_absolute_difference_as_percent_of_the_mean_size": 3.6, "mean_absolute_difference_in_changes_between_members_as_percent_of_their_mean_size": 5.4}}}]}